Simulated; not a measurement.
{"formula": "Rb4Ga2S5", "space_group": "P-1", "property": "orbital make-up of the electronic states", "method": {"name": "r²SCAN+rVV10, with Löwdin's projections of the states", "program": "our DFT code", "known_error": "In our tests on 61 crystals, our DFT code and VASP agreed within 0.05 eV on a centre and 1 point on a share nine times in ten, but another choice of orbitals often changes a share by 10 to 60% of itself, and typically moves a centre by 0.1 eV, or by 0.3 for an early metal's d and 0.7 for a metal's p."}, "notes": ["Our DFT code projects the states on free atoms' orbitals, made orthogonal by Löwdin's method, and our own script averages over energy, so counts and shares are approximate.", "A shell's centre is the mean energy of the middle 80% of its filled states, over all its element's atoms, and its marks are the means around their 10% and 90% points. Its count includes its share of the bonds, so a formally empty shell has one too.", "Energies are from the valence-band top, and states are counted down to −17 eV. A shell may have gaps between its marks, so its centre is a mean and needn't be a level. Weight in a distant band can pull a mark far out, and the centre too.", "The shares of the highest filled and the lowest empty state are means over any states that are degenerate with them. Those within 0.3 eV can differ, since a flatter band nearby can outweigh that state.", "These states are calculated without spin–orbit coupling, which would split Rb 4p.", "The remaining notes are on the crystal's structure and ground state.", "The gap in r²SCAN+rVV10 is typically 20 to 30% too narrow, by our tests."], "caution": "Some of these results are doubtful; see the notes after them.", "structure": {"cell": {"a": 7.343, "b": 9.133, "c": 10.433, "alpha": 73.46, "beta": 70, "gamma": 84.22}, "sites": [["Rb", "2i", 0.0025, 0.2864, 0.4099], ["Rb", "2i", 0.046, 0.6848, 0.0455], ["Rb", "2i", 0.2762, 0.9688, 0.1571], ["Rb", "2i", 0.3718, 0.3257, 0.5941], ["Ga", "2i", 0.382, 0.9148, 0.6632], ["Ga", "2i", 0.4653, 0.4898, 0.1582], ["S", "2i", 0.2249, 0.017, 0.8385], ["S", "2i", 0.2467, 0.5999, 0.3104], ["S", "2i", 0.2974, 0.0123, 0.4578], ["S", "2i", 0.3279, 0.6513, 0.7289], ["S", "2i", 0.3433, 0.3497, 0.0529]], "relaxed_in": "r²SCAN+rVV10", "starting_structure": "a guess, made by putting other elements into another crystal's structure, and relaxing or resizing it with learned potentials"}, "values": {"filled_shells": {"Rb 4p": {"electrons_per_atom": 6.0, "centre_eV": -10.18, "lower_mark_eV": -10.6, "upper_mark_eV": -9.9}, "Ga 4s": {"electrons_per_atom": 0.9, "centre_eV": -6.94, "lower_mark_eV": -12.8, "upper_mark_eV": -4.3}, "Ga 4p": {"electrons_per_atom": 1.7, "centre_eV": null, "lower_mark_eV": null, "upper_mark_eV": -1.6}, "S 3p": {"electrons_per_atom": 5.0, "centre_eV": -1.33, "lower_mark_eV": -4.0, "upper_mark_eV": -0.2}}, "shares_within_0.3_eV_of_the_valence_band_top_percent": {"S 3p": 96, "the rest": 4}, "shares_within_0.3_eV_of_the_conduction_band_bottom_percent": {"Ga 4s": 15, "S 3p": 14, "Ga 4p": 3, "the rest": 68}, "shares_of_the_highest_filled_state_percent": {"S 3p": 95, "Ga 4p": 1, "the rest": 4}, "shares_of_the_lowest_empty_state_percent": {"Ga 4s": 13, "S 3p": 10, "Ga 4p": 2, "the rest": 75}}, "ground_state": {"method": "r²SCAN+rVV10", "program": "our DFT code", "energy_above_hull_meV_per_atom": 4, "magnetic_order": "none"}, "notes_on_the_results": {"notes": ["Part of Ga 4p lies far down, among the s bands, which pull its lower mark down to −11.9 eV, and can pull its centre too, which comes out at −5.55 eV, so neither is given as a value.", "The highest energy at which Rb 4p holds most of the states is −9.75 eV, and the next band begins 4.00 eV above that.", "The rest of the states lies in shells that aren't named, such as most elements' outer s, or in no orbital, as between the atoms. At the conduction-band bottom it is so large that the named shells are a poor description. Most metals' empty p shells aren't projected on, so their neighbours' counts and shares take in part of that weight."]}, "run_times": {"this_property": ["Our DFT code, r²SCAN+rVV10 single point with density of states (22 atoms, 36 k-points, 336-point k-mesh for the density of states): 2.8 min on 16 vCPUs (Intel Xeon)."]}}